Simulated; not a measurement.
{"series": "Ordered monolayers: R = 11-aminoundecyl; bare Mo(110); 3.58 molecules per nm²", "what_changes": "the head", "about": "These values are gathered from the members' own records, and the series may have further members that aren't given here. A pair of members is compared in the methods that have both. The methods disagree on it if two put it in opposite orders, each by more than any stated margin, and it's otherwise too close to tell if one is within that margin. Signs are counted likewise. A percentage is null where the mean size is within the margin. Agreement between methods doesn't show that they're right.", "quantities": [{"quantity": "the energy of the equation, per molecule, in eV", "methods_and_checks": ["Plane-wave PAW DFT in VASP 6.6.1, at 0 K with no vibrations. rev-vdW-DF2 relaxed the structures, and r²SCAN+rVV10, optB88-vdW and BEEF-vdW are single points on those. These calculations missed our marks against measured monolayers, as their changes of work function are off by 69 to 87%, mostly too negative, and their energies are unchecked. A second, harder search of 55 random layers found a packing over 0.1 eV lower for 3 of them, by up to 0.3 eV (16%). It moved their changes of work function, which depend strongly on the packing, by about 0.14 eV (12%) on average, and by up to 1.6 eV."], "members": [{"member": "R–COOH → RCOO* + ½ H₂", "note": "A carboxylate has bent over, and binds through its carbon too, with two single C–O bonds. Its dipole is unlike the upright form's.", "rev-vdW-DF2": -3.34, "r²SCAN+rVV10": -3.51, "optB88-vdW": -3.74, "BEEF-vdW": -2.57}, {"member": "R–PO(OH)₂ → RPO₃H* + ½ H₂", "rev-vdW-DF2": -3.61, "r²SCAN+rVV10": -3.84, "optB88-vdW": -4.12, "BEEF-vdW": -2.92}, {"member": "R–SH → RS* + ½ H₂", "rev-vdW-DF2": -3.5, "r²SCAN+rVV10": -3.66, "optB88-vdW": -3.8, "BEEF-vdW": -3.05}], "agreement": {"margin": 0.1, "all methods": {"on_each_member's_sign": {"agree": 3, "disagree": 0}, "on_each_pair's_order": {"agree": 1, "disagree": 1, "too_close_to_tell": 1}}, "r²SCAN+rVV10 against rev-vdW-DF2": {"on_each_member's_sign": {"agree": 3, "disagree": 0}, "on_each_pair's_order": {"agree": 3, "disagree": 0}, "mean_difference": -0.187, "mean_absolute_difference_as_percent_of_the_mean_size": 5.4, "mean_absolute_difference_in_changes_between_members_as_percent_of_their_mean_size": 25.9}, "optB88-vdW against rev-vdW-DF2": {"on_each_member's_sign": {"agree": 3, "disagree": 0}, "on_each_pair's_order": {"agree": 2, "disagree": 0, "too_close_to_tell": 1}, "mean_difference": -0.403, "mean_absolute_difference_as_percent_of_the_mean_size": 11.6, "mean_absolute_difference_in_changes_between_members_as_percent_of_their_mean_size": 77.8}, "BEEF-vdW against rev-vdW-DF2": {"on_each_member's_sign": {"agree": 3, "disagree": 0}, "on_each_pair's_order": {"agree": 2, "disagree": 1}, "mean_difference": 0.637, "mean_absolute_difference_as_percent_of_the_mean_size": 18.3, "mean_absolute_difference_in_changes_between_members_as_percent_of_their_mean_size": 118.5}}}, {"quantity": "the change of work function, in eV", "methods_and_checks": ["Plane-wave PAW DFT in VASP 6.6.1, at 0 K with no vibrations. rev-vdW-DF2 relaxed the structures, and r²SCAN+rVV10, optB88-vdW and BEEF-vdW are single points on those. These calculations missed our marks against measured monolayers, as their changes of work function are off by 69 to 87%, mostly too negative, and their energies are unchecked. A second, harder search of 55 random layers found a packing over 0.1 eV lower for 3 of them, by up to 0.3 eV (16%). It moved their changes of work function, which depend strongly on the packing, by about 0.14 eV (12%) on average, and by up to 1.6 eV."], "members": [{"member": "R–COOH → RCOO* + ½ H₂", "note": "A carboxylate has bent over, and binds through its carbon too, with two single C–O bonds. Its dipole is unlike the upright form's.", "rev-vdW-DF2": -1.76, "r²SCAN+rVV10": -1.85, "optB88-vdW": -1.7, "BEEF-vdW": -1.56}, {"member": "R–PO(OH)₂ → RPO₃H* + ½ H₂", "rev-vdW-DF2": -1.89, "r²SCAN+rVV10": -1.97, "optB88-vdW": -1.86, "BEEF-vdW": -1.76}, {"member": "R–SH → RS* + ½ H₂", "rev-vdW-DF2": -2.39, "r²SCAN+rVV10": -2.46, "optB88-vdW": -2.36, "BEEF-vdW": -2.22}], "agreement": {"margin": 0.3, "all methods": {"on_each_member's_sign": {"agree": 3, "disagree": 0}, "on_each_pair's_order": {"agree": 2, "disagree": 0, "too_close_to_tell": 1}}, "r²SCAN+rVV10 against rev-vdW-DF2": {"on_each_member's_sign": {"agree": 3, "disagree": 0}, "on_each_pair's_order": {"agree": 2, "disagree": 0, "too_close_to_tell": 1}, "mean_difference": -0.08, "mean_absolute_difference_as_percent_of_the_mean_size": 4.0, "mean_absolute_difference_in_changes_between_members_as_percent_of_their_mean_size": 3.2}, "optB88-vdW against rev-vdW-DF2": {"on_each_member's_sign": {"agree": 3, "disagree": 0}, "on_each_pair's_order": {"agree": 2, "disagree": 0, "too_close_to_tell": 1}, "mean_difference": 0.04, "mean_absolute_difference_as_percent_of_the_mean_size": 2.0, "mean_absolute_difference_in_changes_between_members_as_percent_of_their_mean_size": 4.8}, "BEEF-vdW against rev-vdW-DF2": {"on_each_member's_sign": {"agree": 3, "disagree": 0}, "on_each_pair's_order": {"agree": 2, "disagree": 0, "too_close_to_tell": 1}, "mean_difference": 0.167, "mean_absolute_difference_as_percent_of_the_mean_size": 8.3, "mean_absolute_difference_in_changes_between_members_as_percent_of_their_mean_size": 11.1}}}]}